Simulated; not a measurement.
{"material": "Imm2 Cu₂GeTe₃(010) on P-43n Ag₃PO₄(110)", "family": "metals on semiconductors and insulators", "design": {"substrate": "Ag3PO4", "film": "Cu2GeTe3", "fit": 1}, "method": "One abrupt interface between two stoichiometric slabs in vacuum, at 0 K, with the film strained to the substrate. Each crystal was relaxed beforehand in r²SCAN+rVV10 in VASP. The learned potential PET-MAD ranked its faces and endings, and with D3 chose the arrangement, and but for a ferromagnet set the film's thinning and inner displacements and each slab's far face, which DFT holds as they are. r²SCAN+rVV10 in our DFT code (PAW, 480 eV, dipole correction) relaxed up to 6 Å on each side of the interface, and the same atoms of each slab alone, for up to three pairs of endings. The values are those of the pair with the highest work of separation less what its two cuts cost in the potential. Band edges are those of the unstrained bulk crystals in HSE06, plus any spin–orbit shift from r²SCAN in VASP, lined up by the atoms' potentials in each slab's middle, and followed to the interface along any field there.", "check_against_measurements": {"summary": "The barriers were compared with published measurements on 249 pairs, whatever face was measured and with a pair's two barriers related by its measured gap, and were 0.45 eV off for electrons and 0.53 for holes (root mean square), with the largest misses on wide gaps. Their differences between two substrates under one metal beat predicting none, though for electrons only narrowly without the gaps of over 5 eV, but those between two metals on one substrate didn't: they were 0.44 eV off against 0.38, though 70% of those measured at 0.2 eV or more had the right sign. The works were compared with those of 62 pairs, mostly from liquid drops on ceramics or glass and then raised by 28% (the median by which the solid metals' calculated surface energies exceed their liquids' measured surface tensions), and were 0.76 J/m² too high on average, most of all on nitrides, SiC and diamond, and their differences were worse than predicting none (1.04 against 0.54 J/m²). The dipole is unchecked. Where two metals' barriers were calculated to differ by 0.65 eV or more, the measured difference was typically a third of that, so a ranking of metals is the calculation's, and may not hold in real contacts. The 25 electron barriers that were calculated at 0.6 eV or less, with 1.5 eV or more for holes, were 0.5 eV too low on average. About a fifth of the library was added after this comparison: most of its magnets, ordered alloys and semimetals, every crystal of over 24 atoms, and those with Pr, Nd or a noble gas. Eleven electron barriers with those metals, seven of them Cr's, were then 0.77 eV off, or 0.43 without Cr on BN, which was 2.2 eV too low. Three more were stopped unfinished.", "properties": {"electron barrier": {"bar": "missed, with an error in a change of substrate of 0.63 eV, against a bar of 0.40 and 1.31 for predicting no change", "least_change_taken_as_resolved": "0.65 eV"}, "hole barrier": {"bar": "missed, with an error in a change of substrate of 0.80 eV, against a bar of 0.40 and 1.71 for predicting no change", "least_change_taken_as_resolved": "0.8 eV"}}, "failed": {"a barrier's change between two metals on one substrate": "an error of 0.44 eV, against a bar of 0.40 and 0.38 for predicting no change", "work of separation": "an error in a change of 1.04 J/m², against a bar of 0.45 and 0.54 for predicting no change"}}, "known_limit": "An outer plane is only partly filled on Ag₃PO₄(110) (which keeps Ag of a plane of Ag₂). Such a face's bare levels may be far from a real surface's, and so may the line-up where the crystals hardly bond. Against measurements of liquid metals on crystals with a gap, this method's works of separation did worse than predicting no change. They are those of ideal, clean faces, and can be many times the measured ones, above all on diamond, SiC and nitrides.", "warnings": ["Nothing tests whether the two crystals would react, or whether this interface could be grown. Other faces, endings or oxygen contents can give very different values."], "substrate": {"formula": "Ag3PO4", "space_group": "P-43n", "lattice_lengths_A": [5.982, 5.982, 5.982], "face": "(110)", "cells_in_the_ending": 1, "outer_planes_before_relaxing": "Ag, Ag₂O₂ at 1.0 Å, P₂O₄ at 2.1 Å", "hse06_gap_eV": 1.77, "spin_orbit_coupling_included": true, "bare_ionisation_energy_eV": 6.36, "bare_electron_affinity_eV": 4.59}, "film": {"formula": "Cu2GeTe3", "space_group": "Imm2", "lattice_lengths_A": [4.28, 12.592, 5.886], "face": "(010)", "cells_in_the_ending": 1, "outer_planes_before_relaxing": "CuTe, GeTe at 2.2 Å", "bare_work_function_eV": 4.59}, "fit": "2 cells of Cu₂GeTe₃(010) on 1 of Ag₃PO₄(110), with [001] along [001], in 50.6 Å² and 120 atoms; the film is strained by +1.6% and −1.2% in the plane and −0.3% along its normal", "values": {"electron_barrier_eV": 0.72, "hole_barrier_eV": 1.04, "work_of_separation_J_per_m2": 0.83, "shortest_distance_across_A": 2.03, "interface_dipole_eV": -0.73}, "standard_errors": {}, "definitions": {"electron_barrier_eV": "The substrate's conduction edge less the Fermi level.", "hole_barrier_eV": "The Fermi level less the substrate's valence edge.", "work_of_separation_J_per_m2": "The energy to part the interface into two relaxed slabs, with the film still strained.", "shortest_distance_across_A": "The shortest distance between an atom of the substrate and one of the film.", "interface_dipole_eV": "How far joining raises the film's levels against the substrate's, from where a common vacuum level puts them."}, "search": ["the learned potential PET-MAD, with D3's dispersion, relaxed 32 placings, and has a work of separation of 0.85 J/m² for this one", "Ag₃PO₄ ends, before relaxing and in one cell of its face, in Ag, Ag₂O₂ at 1.0 Å, P₂O₄ at 2.1 Å", "Cu₂GeTe₃ ends, before relaxing and in one cell of its face, in CuTe, GeTe at 2.2 Å"], "other_endings": [], "bonding": "shortest distance across 2.03 Å (Cu–O, the film's atom first); contacts within 1.17 times their covalent radii and 0.7 Å of both atoms' shortest: Cu–O 2.0 per nm² at 2.03 Å, Cu–Ag 4.0 per nm² at 2.69–2.89 Å, Te–Ag 7.9 per nm² at 2.72–3.18 Å", "structure": {"cell_A": [[5.982, 0.0, 0.0], [0.0, 8.46, 0.0], [0.0, 0.0, 50.4]], "symbols": "Ag O O Ag Ag P P O O O O Ag Ag O O Ag Ag O O Ag Ag P P O O O O Ag Ag O O Ag Ag O O Ag Ag P P O O O O Ag Ag O O Ag Ag O O Ag Ag P P O O O O Ag Ag O O Ag Ag O O Ag Ag P P O O O O Ag Ag O O Ag Ag O O Ag Ag P P O O O O Ag Ag O O Ag Te Cu Ge Te Cu Te Te Cu Ge Te Cu Te Te Cu Ge Te Cu Te Te Cu Ge Te Cu Te", "substrate_atoms": 96, "positions_from_the_learned_potential_A": [[5.54, 6.86, 6.96], [4.98, 4.51, 7.25], [1.56, 8.36, 7.18], [5.74, 1.02, 7.74], [3.03, 3.54, 7.62], [5.96, 4.26, 8.41], [2.69, 8.44, 8.21], [3.57, 7.17, 8.19], [3.6, 1.22, 7.96], [0.92, 3.06, 8.15], [0.85, 5.51, 8.67], [3.13, 5.5, 9.62], [5.92, 7.22, 9.74], [5.11, 3.98, 9.71], [2.06, 0.13, 9.65], [4.88, 1.98, 10.45], [1.93, 2.2, 10.42], [5.07, 8.46, 11.39], [2.11, 4.24, 11.37], [5.95, 5.13, 11.66], [2.92, 7.51, 11.59], [0.0, 0.0, 12.66], [2.99, 4.23, 12.66], [3.88, 2.97, 12.66], [3.88, 5.49, 12.66], [0.89, 7.2, 12.66], [0.89, 1.26, 12.66], [2.99, 1.06, 13.72], [0.0, 3.17, 13.72], [5.09, 0.0, 13.92], [2.1, 4.23, 13.92], [4.49, 6.34, 14.77], [1.5, 6.34, 14.77], [5.09, 4.23, 15.62], [2.1, 0.0, 15.62], [0.0, 1.06, 15.83], [2.99, 3.17, 15.83], [0.0, 4.23, 16.89], [2.99, 0.0, 16.89], [3.88, 7.2, 16.89], [3.88, 1.26, 16.89], [0.89, 2.97, 16.89], [0.89, 5.49, 16.89], [2.99, 5.29, 17.95], [0.0, 7.4, 17.95], [5.09, 4.23, 18.15], [2.1, 0.0, 18.15], [4.49, 2.11, 19.0], [1.5, 2.11, 19.0], [5.09, 0.0, 19.85], [2.1, 4.23, 19.85], [0.0, 5.29, 20.06], [2.99, 7.4, 20.06], [0.0, 0.0, 21.12], [2.99, 4.23, 21.12], [3.88, 2.97, 21.12], [3.88, 5.49, 21.12], [0.89, 7.2, 21.12], [0.89, 1.26, 21.12], [2.99, 1.06, 22.18], [0.0, 3.17, 22.18], [5.09, 0.0, 22.38], [2.1, 4.23, 22.38], [4.49, 6.34, 23.23], [1.5, 6.34, 23.23], [5.09, 4.23, 24.08], [2.1, 0.0, 24.08], [0.0, 1.06, 24.29], [2.99, 3.17, 24.29], [0.0, 4.23, 25.35], [2.99, 0.0, 25.35], [3.88, 7.2, 25.35], [3.88, 1.26, 25.35], [0.89, 2.97, 25.35], [0.89, 5.49, 25.35], [2.99, 5.17, 26.4], [0.01, 7.12, 26.63], [5.09, 4.24, 26.61], [2.1, 0.03, 26.62], [4.02, 2.2, 27.47], [1.14, 2.13, 27.48], [5.26, 0.2, 28.05], [1.78, 4.38, 28.38], [5.71, 5.19, 28.87], [2.96, 7.31, 28.31], [5.85, 0.13, 29.48], [2.74, 4.35, 29.59], [3.65, 3.11, 29.53], [3.63, 5.63, 29.61], [0.77, 7.34, 29.63], [0.77, 1.4, 29.68], [2.77, 0.9, 30.37], [5.88, 3.17, 31.02], [4.74, 0.11, 30.52], [1.88, 4.34, 30.9], [1.45, 6.83, 31.76], [1.25, 0.15, 43.44], [0.1, 2.27, 42.73], [2.49, 0.15, 41.19], [4.16, 2.27, 41.15], [5.67, 2.27, 39.08], [1.09, 0.15, 39.0], [4.09, 2.27, 37.09], [2.65, 0.17, 36.95], [5.54, 2.33, 34.94], [1.17, 0.14, 34.85], [3.03, 0.07, 33.11], [4.39, 6.46, 32.59], [1.25, 4.38, 43.44], [0.1, 6.5, 42.73], [2.49, 4.38, 41.19], [4.16, 6.5, 41.15], [5.67, 6.5, 39.08], [1.09, 4.38, 39.0], [4.06, 6.51, 37.1], [2.67, 4.38, 36.98], [5.46, 6.47, 34.94], [1.24, 4.43, 34.86], [2.65, 4.57, 32.75], [4.05, 2.38, 32.84]], "relaxed_positions_A": [[5.54, 6.86, 6.96], [4.98, 4.51, 7.25], [1.56, 8.36, 7.18], [5.74, 1.02, 7.74], [3.03, 3.54, 7.62], [5.96, 4.26, 8.41], [2.69, 8.44, 8.21], [3.57, 7.17, 8.19], [3.6, 1.22, 7.96], [0.92, 3.06, 8.15], [0.85, 5.51, 8.67], [3.13, 5.5, 9.62], [5.92, 7.22, 9.74], [5.11, 3.98, 9.71], [2.06, 0.13, 9.65], [4.88, 1.98, 10.45], [1.93, 2.2, 10.42], [5.07, 8.46, 11.39], [2.11, 4.24, 11.37], [5.95, 5.13, 11.66], [2.92, 7.51, 11.59], [0.0, 0.0, 12.66], [2.99, 4.23, 12.66], [3.88, 2.97, 12.66], [3.88, 5.49, 12.66], [0.89, 7.2, 12.66], [0.89, 1.26, 12.66], [2.99, 1.06, 13.72], [0.0, 3.17, 13.72], [5.09, 0.0, 13.92], [2.1, 4.23, 13.92], [4.49, 6.34, 14.77], [1.5, 6.34, 14.77], [5.09, 4.23, 15.62], [2.1, 0.0, 15.62], [0.0, 1.06, 15.83], [2.99, 3.17, 15.83], [0.0, 4.23, 16.89], [2.99, 0.0, 16.89], [3.88, 7.2, 16.89], [3.88, 1.26, 16.89], [0.89, 2.97, 16.89], [0.89, 5.49, 16.89], [2.99, 5.29, 17.95], [0.0, 7.4, 17.95], [5.09, 4.23, 18.15], [2.1, 0.0, 18.15], [4.49, 2.11, 19.0], [1.5, 2.11, 19.0], [5.09, 0.0, 19.85], [2.1, 4.23, 19.85], [0.0, 5.29, 20.06], [2.99, 7.4, 20.06], [0.0, 0.0, 21.12], [2.99, 4.23, 21.12], [3.88, 2.97, 21.12], [3.88, 5.49, 21.12], [0.89, 7.2, 21.12], [0.89, 1.26, 21.12], [2.99, 1.06, 22.18], [0.0, 3.17, 22.18], [5.09, 0.0, 22.38], [2.1, 4.23, 22.38], [4.49, 6.34, 23.23], [1.5, 6.34, 23.23], [5.09, 4.23, 24.08], [2.1, 0.0, 24.08], [0.0, 1.06, 24.29], [2.99, 3.17, 24.29], [0.0, 4.23, 25.35], [2.99, 0.0, 25.35], [3.88, 7.2, 25.35], [3.88, 1.26, 25.35], [0.89, 2.97, 25.35], [0.89, 5.49, 25.35], [2.98, 5.15, 26.38], [0.0, 7.23, 26.51], [5.09, 4.24, 26.61], [2.1, 0.03, 26.62], [4.1, 2.21, 27.48], [1.21, 2.14, 27.49], [5.25, 0.19, 28.08], [1.79, 4.35, 28.38], [5.7, 5.31, 28.74], [2.92, 7.29, 28.29], [5.84, 0.12, 29.5], [2.75, 4.37, 29.59], [3.71, 3.16, 29.53], [3.59, 5.67, 29.63], [0.74, 7.31, 29.67], [0.77, 1.38, 29.71], [2.79, 0.92, 30.3], [5.84, 3.23, 30.93], [4.73, 0.12, 30.55], [1.88, 4.32, 30.9], [1.43, 6.78, 31.77], [1.25, 0.17, 43.42], [0.11, 2.29, 42.71], [2.5, 0.17, 41.17], [4.16, 2.28, 41.13], [5.68, 2.28, 39.06], [1.1, 0.17, 38.98], [4.09, 2.27, 37.08], [2.65, 0.17, 36.94], [5.55, 2.33, 34.93], [1.21, 0.14, 34.82], [3.03, 0.07, 33.05], [4.39, 6.45, 32.55], [1.25, 4.4, 43.42], [0.11, 6.52, 42.71], [2.5, 4.4, 41.17], [4.16, 6.51, 41.13], [5.68, 6.51, 39.06], [1.1, 4.4, 38.98], [4.07, 6.52, 37.09], [2.69, 4.39, 36.98], [5.46, 6.47, 34.91], [1.28, 4.44, 34.84], [2.68, 4.52, 32.75], [4.09, 2.37, 32.82]], "largest_force_eV_per_A": 0.079}, "run_times": ["structure search with the learned potential PET-MAD and D3 (120 atoms): 382 s on 16 vCPUs (AMD EPYC).", "r²SCAN+rVV10 potentials and edges of a bulk crystal in our DFT code (16 atoms): 12 s on 16 vCPUs (Intel Xeon).", "HSE06 band edges of a bulk crystal in our DFT code (16 atoms): 15 s on 16 vCPUs (AMD EPYC).", "r²SCAN+rVV10 relaxation of a slab in our DFT code, 3 runs (24 to 120 atoms): 32 to 308 s each on 16 vCPUs (AMD EPYC).", "r²SCAN+rVV10 single point of a slab in our DFT code, 3 runs (24 to 120 atoms): 20 to 290 s each on 16 vCPUs (AMD EPYC)."]}